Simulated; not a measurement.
{"material": "Fm-3m Co₂FeGa(100) on Pm-3m PbTiO₃(100)", "family": "metals on semiconductors and insulators", "design": {"substrate": "PbTiO3 Pm-3m", "film": "Co2FeGa", "fit": 1}, "method": "One abrupt interface between two stoichiometric slabs in vacuum, at 0 K, with the film strained to the substrate. Indices are on the axes of each space group's standard setting. Each crystal was relaxed beforehand in r²SCAN+rVV10 in VASP. The learned potential PET-MAD ranked its faces and endings, and with D3 chose the arrangement, and but for magnetic metals and some other magnets set the film's thinning and inner displacements and each slab's far face, which DFT holds as they are. r²SCAN+rVV10 in our DFT code (PAW, 480 eV, dipole correction) relaxed up to 6 Å on each side of the interface, and the same atoms of each slab alone, for up to three pairs of endings. The values are those of the pair with the highest work of separation less the cost of its two cuts, which is the potential's less what the bare slabs gain in DFT. Band edges are those of the unstrained bulk crystals in HSE06, plus any spin–orbit shift from r²SCAN in VASP, lined up by the atoms' potentials in each slab's middle, and followed to the interface along any field there.", "check_against_measurements": {"summary": "The barriers were compared with published measurements on 249 pairs, whatever face was measured and with a pair's two barriers related by its measured gap, and were 0.45 eV off for electrons and 0.53 for holes (root mean square), with the largest misses on wide gaps. Their differences between two substrates under one metal beat predicting none, though for electrons only narrowly without the gaps of over 5 eV, but those between two metals on one substrate didn't: they were 0.44 eV off against 0.38, though 70% of those measured at 0.2 eV or more had the right sign. The works were compared with those of 62 pairs, mostly from liquid drops on ceramics or glass and then raised by 28% (the median by which the solid metals' calculated surface energies exceed their liquids' measured surface tensions), and were 0.76 J/m² too high on average, most of all on nitrides, SiC and diamond, and their differences were worse than predicting none (1.04 against 0.54 J/m²). The dipole is unchecked. Where two metals' barriers were calculated to differ by 0.65 eV or more, the measured difference was typically a third of that, so a ranking of metals is the calculation's, and may not hold in real contacts. The 25 electron barriers that were calculated at 0.6 eV or less, with 1.5 eV or more for holes, were 0.5 eV too low on average. About a fifth of the library was added after this comparison: most of its magnets, ordered alloys and semimetals, every crystal of over 24 atoms, and those with Pr, Nd or a noble gas. Eleven electron barriers with those metals, seven of them Cr's, were then 0.77 eV off, or 0.43 without Cr on BN, which was 2.2 eV too low. Three more were stopped unfinished.", "properties": {"electron barrier": {"bar": "missed, with an error in a change of substrate of 0.63 eV, against a bar of 0.40 and 1.31 for predicting no change", "least_change_taken_as_resolved": "0.65 eV"}, "hole barrier": {"bar": "missed, with an error in a change of substrate of 0.80 eV, against a bar of 0.40 and 1.71 for predicting no change", "least_change_taken_as_resolved": "0.8 eV"}}, "failed": {"a barrier's change between two metals on one substrate": "an error of 0.44 eV, against a bar of 0.40 and 0.38 for predicting no change", "work of separation": "an error in a change of 1.04 J/m², against a bar of 0.45 and 0.54 for predicting no change"}}, "known_limit": "Against measurements of liquid metals on crystals with a gap, this method's works of separation did worse than predicting no change. They are those of ideal, clean faces, and can be many times the measured ones, above all on diamond, SiC and nitrides.", "warnings": ["r²SCAN often makes a magnetic metal's moments too large, as it may Co₂FeGa's.", "Nothing tests how far the two crystals would react in time, or whether this interface could be grown. Other faces, endings or oxygen contents can give very different values."], "caution": "Some of these results are doubtful; see the notes after them.", "substrate": {"formula": "PbTiO3", "space_group": "Pm-3m", "lattice_lengths_A": [3.93, 3.93, 3.93], "face": "(100)", "cells_in_the_ending": 1, "outer_planes_before_relaxing": "TiO₂, PbO at 2.0 Å", "on_the_relaxed_bare_face": "each element's outermost atom lies at a depth of 0.0 Å for O, 0.1 Å for Ti and 1.8 Å for Pb", "hse06_gap_eV": 2.71, "r2scan_rvv10_gap_without_spin_orbit_coupling_eV": 1.91, "spin_orbit_coupling_included": true, "bare_ionisation_energy_eV": 6.31, "bare_electron_affinity_eV": 3.61}, "film": {"formula": "Co2FeGa", "space_group": "Fm-3m", "lattice_lengths_A": [5.653, 5.653, 5.653], "face": "(100)", "cells_in_the_ending": 1, "outer_planes_before_relaxing": "Co₂, FeGa at 1.4 Å, Co₂ at 2.8 Å", "on_the_relaxed_bare_face": "each element's outermost atom lies at a depth of 0.0 Å for Co, 1.5 Å for Ga and 1.6 Å for Fe", "note": "The lattice lengths are the unstrained crystal's, and the bare levels the strained film's.", "bare_work_function_eV": 4.27}, "fit": "1 cell of Co₂FeGa(100) on 1 of PbTiO₃(100), with [01-1] along [010], in 15.4 Å² and 45 atoms; the film is strained by −1.7% and −1.7% in the plane and +1.9% along its normal", "values": {"electron_barrier_eV": 0.43, "hole_barrier_eV": 2.28, "work_of_separation_J_per_m2": 2.89, "shortest_distance_across_A": 1.88, "interface_dipole_eV": 0.23}, "standard_errors": {"electron_barrier_eV": 0.2, "hole_barrier_eV": 0.2, "interface_dipole_eV": 0.2}, "definitions": {"electron_barrier_eV": "The substrate's conduction edge less the Fermi level.", "hole_barrier_eV": "The Fermi level less the substrate's valence edge.", "work_of_separation_J_per_m2": "The energy to part the interface into two relaxed slabs, with the film still strained.", "shortest_distance_across_A": "The shortest distance between an atom of the substrate and one of the film.", "interface_dipole_eV": "How far joining raises the film's levels against the substrate's, from where a common vacuum level puts them.", "standard_errors": "Rough allowances for tied endings, a field in a slab, charge in r²SCAN's bands or a semimetal's gap on the k-mesh. They aren't statistical, and leave out the method's own error."}, "search": ["the learned potential PET-MAD, with D3's dispersion, relaxed 32 placings of 4 pairs of endings, and has a work of separation of 2.63 J/m² for this one", "PbTiO₃ ends, before relaxing and in one cell of its face, in TiO₂, PbO at 2.0 Å", "Co₂FeGa ends, before relaxing and in one cell of its face, in Co₂, FeGa at 1.4 Å, Co₂ at 2.8 Å", "the potential has no spin, and was given Ni in place of Co and Cr in place of Fe", "in the search, magnetic Co₂FeGa kept its bulk's structure throughout"], "other_endings": ["in the same DFT with Co₂FeGa ending in FeGa, Co₂ at 1.4 Å, FeGa at 2.8 Å, which ranks 0.93 J/m² behind: electron barrier 0.30 eV, hole barrier 2.41 eV, dipole +0.24 eV and work of separation 1.98 J/m², with a bare work function of 4.15 eV for Co₂FeGa and Ga–O nearest across (its joined cell's furthest atom, of Co, moved 0.11 Å; less sure, for charge in r²SCAN's own bands)"], "bonding": "shortest distance across 1.88 Å (Co–O, the film's atom first); contacts within 1.17 times their covalent radii and 0.7 Å of both atoms' shortest: Co–O 13.0 per nm² at 1.88 Å, Fe–Ti 6.5 per nm² at 3.31 Å", "magnetism": ["bulk Co₂FeGa is ferromagnetic, with 1.2 µB on Co and 2.9 µB on Fe and 5.1 µB for each formula unit, which came lowest from 10 collinear starts in VASP's r²SCAN before it was relaxed, by 144 meV for each magnetic atom; longer and non-collinear orders weren't tried, and the real crystal's may differ", "in our DFT code's spheres, which differ from VASP's, its magnetic atoms nearest the interface have 1.8 µB on Co, against 1.9 µB on Co at the bare face; inside the slab they have 2.9 µB on Fe and 1.3 µB on Co", "with spins started as in the bulk, the joined cell has 27.8 µB, and its parts 28.3"], "moments_of_the_structures_atoms_bohr_magnetons": [0.0, -0.0, 0.0, -0.0, -0.0, 0.0, -0.0, 0.0, -0.0, -0.0, 0.0, -0.0, -0.0, 0.0, 0.0, 0.0, -0.0, -0.01, 0.0, 0.0, 0.0, -0.0, -0.19, 0.07, 0.07, 3.18, -0.08, 1.5, 1.5, 2.92, -0.06, 1.34, 1.34, 2.92, -0.06, 1.34, 1.34, 2.95, -0.06, 1.39, 1.39, 2.96, -0.06, 1.76, 1.76], "structure": {"cell_A": [[3.93, 0.0, 0.0], [0.0, 3.93, 0.0], [0.0, 0.0, 46.08]], "symbols": "Pb O Ti O O Pb O Ti O O Pb O Ti O O Pb O Ti O O Pb O Ti O O Fe Ga Co Co Fe Ga Co Co Fe Ga Co Co Fe Ga Co Co Fe Ga Co Co", "substrate_atoms": 25, "positions_from_the_learned_potential_A": [[0.44, 0.05, 6.82], [1.83, 1.96, 6.8], [2.09, 1.99, 8.68], [3.89, 1.93, 8.72], [1.84, 3.92, 8.68], [0.21, 0.03, 10.73], [1.88, 1.95, 10.7], [1.96, 1.96, 12.66], [0.0, 1.96, 12.66], [1.96, 0.0, 12.66], [0.0, 0.0, 14.62], [1.96, 1.96, 14.62], [1.96, 1.96, 16.59], [0.0, 1.96, 16.59], [1.96, 0.0, 16.59], [0.0, 0.0, 18.55], [1.96, 1.96, 18.55], [1.9, 1.99, 20.5], [0.04, 1.95, 20.52], [2.02, 3.92, 20.52], [3.79, 0.02, 22.46], [2.03, 1.95, 22.48], [1.94, 1.96, 24.43], [0.02, 1.96, 24.43], [1.99, 3.93, 24.42], [1.96, 1.96, 39.28], [3.93, 0.0, 39.28], [3.93, 1.96, 37.84], [1.96, 0.0, 37.84], [3.93, 0.0, 36.4], [1.96, 1.96, 36.4], [1.96, 0.0, 34.96], [3.93, 1.96, 34.96], [1.96, 1.96, 33.52], [3.93, 0.0, 33.52], [3.93, 1.96, 32.08], [1.96, 0.0, 32.08], [3.93, 0.0, 30.64], [1.96, 1.96, 30.64], [1.96, 0.0, 29.2], [3.93, 1.96, 29.2], [1.96, 1.96, 27.76], [3.93, 0.0, 27.76], [3.93, 1.96, 26.32], [1.96, 0.0, 26.32]], "relaxed_positions_A": [[0.44, 0.05, 6.82], [1.83, 1.96, 6.8], [2.09, 1.99, 8.68], [3.89, 1.93, 8.72], [1.84, 3.92, 8.68], [0.21, 0.03, 10.73], [1.88, 1.95, 10.7], [1.96, 1.96, 12.66], [0.0, 1.96, 12.66], [1.96, 0.0, 12.66], [0.0, 0.0, 14.62], [1.96, 1.96, 14.62], [1.96, 1.96, 16.59], [0.0, 1.96, 16.59], [1.96, 0.0, 16.59], [0.0, 0.0, 18.55], [1.96, 1.96, 18.55], [1.91, 1.98, 20.52], [0.03, 1.95, 20.52], [2.02, 3.92, 20.52], [3.8, 0.03, 22.45], [2.02, 1.95, 22.47], [1.96, 1.97, 24.45], [0.0, 1.96, 24.43], [1.98, 3.93, 24.43], [1.96, 1.96, 39.33], [3.93, 0.0, 39.33], [3.93, 1.96, 37.89], [1.96, 0.0, 37.89], [3.93, 0.0, 36.45], [1.96, 1.96, 36.45], [1.96, 0.0, 35.01], [3.93, 1.96, 35.01], [1.96, 1.96, 33.57], [3.93, 0.0, 33.57], [3.93, 1.96, 32.13], [1.96, 0.0, 32.13], [3.93, 0.0, 30.69], [1.96, 1.96, 30.68], [1.96, 0.0, 29.22], [3.93, 1.96, 29.22], [1.96, 1.96, 27.77], [3.93, 0.0, 27.82], [3.93, 1.97, 26.31], [1.96, 0.0, 26.31]], "largest_force_eV_per_A": 0.036}, "notes_on_the_results": {"warnings": ["The Fermi level has reached r²SCAN's own conduction band, whose carriers hold it back, so the barriers are less sure. The edges are read just behind the relaxed atoms."]}, "run_times": ["structure search with the learned potential PET-MAD and D3 (45 atoms): 170 s on 16 vCPUs (AMD EPYC).", "r²SCAN+rVV10 potentials and edges of a bulk crystal in our DFT code (5 atoms): 7 s on 16 vCPUs (AMD EPYC).", "HSE06 band edges of a bulk crystal in our DFT code (5 atoms): 5 s on 16 vCPUs (AMD EPYC).", "r²SCAN+rVV10 relaxation of a slab in our DFT code, 5 runs (20 to 45 atoms): 26 to 275 s each on 16 vCPUs (AMD EPYC).", "r²SCAN+rVV10 single point of a slab in our DFT code, 5 runs (20 to 45 atoms): 22 to 444 s each on 16 vCPUs (AMD EPYC)."]}